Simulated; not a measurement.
{"material": "I4/m Ti₅Se₄(100) on Pca2₁ ZrO₂(100)", "family": "metals on semiconductors and insulators", "design": {"substrate": "ZrO2 Pca2_1", "film": "Ti5Se4", "fit": 1}, "method": "One abrupt interface between two stoichiometric slabs in vacuum, at 0 K, with the film strained to the substrate. Indices are on the axes of each space group's standard setting. Each crystal was relaxed beforehand in r²SCAN+rVV10 in VASP. The learned potential PET-MAD ranked its faces and endings, and with D3 chose the arrangement, and but for magnetic metals and some other magnets set the film's thinning and inner displacements and each slab's far face, which DFT holds as they are. r²SCAN+rVV10 in our DFT code (PAW, 480 eV, dipole correction) relaxed up to 6 Å on each side of the interface, and the same atoms of each slab alone, for up to three pairs of endings. The values are those of the pair with the highest work of separation less the cost of its two cuts, which is the potential's less what the bare slabs gain in DFT. Band edges are those of the unstrained bulk crystals in HSE06, plus any spin–orbit shift from r²SCAN in VASP, lined up by the atoms' potentials in each slab's middle, and followed to the interface along any field there.", "check_against_measurements": {"summary": "The barriers were compared with published measurements on 249 pairs, whatever face was measured and with a pair's two barriers related by its measured gap, and were 0.45 eV off for electrons and 0.53 for holes (root mean square), with the largest misses on wide gaps. Their differences between two substrates under one metal beat predicting none, though for electrons only narrowly without the gaps of over 5 eV, but those between two metals on one substrate didn't: they were 0.44 eV off against 0.38, though 70% of those measured at 0.2 eV or more had the right sign. The works were compared with those of 62 pairs, mostly from liquid drops on ceramics or glass and then raised by 28% (the median by which the solid metals' calculated surface energies exceed their liquids' measured surface tensions), and were 0.76 J/m² too high on average, most of all on nitrides, SiC and diamond, and their differences were worse than predicting none (1.04 against 0.54 J/m²). The dipole is unchecked. Where two metals' barriers were calculated to differ by 0.65 eV or more, the measured difference was typically a third of that, so a ranking of metals is the calculation's, and may not hold in real contacts. The 25 electron barriers that were calculated at 0.6 eV or less, with 1.5 eV or more for holes, were 0.5 eV too low on average. About a fifth of the library was added after this comparison: most of its magnets, ordered alloys and semimetals, every crystal of over 24 atoms, and those with Pr, Nd or a noble gas. Eleven electron barriers with those metals, seven of them Cr's, were then 0.77 eV off, or 0.43 without Cr on BN, which was 2.2 eV too low. Three more were stopped unfinished.", "properties": {"electron barrier": {"bar": "missed, with an error in a change of substrate of 0.63 eV, against a bar of 0.40 and 1.31 for predicting no change", "least_change_taken_as_resolved": "0.65 eV"}, "hole barrier": {"bar": "missed, with an error in a change of substrate of 0.80 eV, against a bar of 0.40 and 1.71 for predicting no change", "least_change_taken_as_resolved": "0.8 eV"}}, "failed": {"a barrier's change between two metals on one substrate": "an error of 0.44 eV, against a bar of 0.40 and 0.38 for predicting no change", "work of separation": "an error in a change of 1.04 J/m², against a bar of 0.45 and 0.54 for predicting no change"}}, "known_limit": "Against measurements of liquid metals on crystals with a gap, this method's works of separation did worse than predicting no change. They are those of ideal, clean faces, and can be many times the measured ones, above all on diamond, SiC and nitrides.", "warnings": ["Nothing tests how far the two crystals would react in time, or whether this interface could be grown. Other faces, endings or oxygen contents can give very different values."], "caution": "Some of these results are doubtful; see the notes after them.", "substrate": {"formula": "ZrO2", "space_group": "Pca2_1", "lattice_lengths_A": [5.272, 5.064, 5.085], "face": "(100)", "cells_in_the_ending": 1, "outer_planes_before_relaxing": "O, O at 0.5 Å, Zr at 1.1 Å, Zr at 1.4 Å (the cut goes through a plane of O₂, and leaves it partly filled, with O)", "on_the_relaxed_bare_face": "each element's outermost atom lies at a depth of 0.0 Å for O and 0.9 Å for Zr", "hse06_gap_eV": 5.5, "r2scan_rvv10_gap_without_spin_orbit_coupling_eV": 4.39, "spin_orbit_coupling_included": true, "bare_ionisation_energy_eV": 8.54, "bare_electron_affinity_eV": 3.04}, "film": {"formula": "Ti5Se4", "space_group": "I4/m", "lattice_lengths_A": [9.658, 9.658, 3.485], "face": "(100)", "cells_in_the_ending": 1, "outer_planes_before_relaxing": "Se, Ti at 0.8 Å, Ti at 1.4 Å, Se at 2.1 Å", "on_the_relaxed_bare_face": "each element's outermost atom lies at a depth of 0.0 Å for Se and 0.9 Å for Ti", "note": "The lattice lengths are the unstrained crystal's, and the bare levels the strained film's.", "bare_work_function_eV": 3.42}, "fit": "3 cells of Ti₅Se₄(100) on 4 of ZrO₂(100), with [010] along [010], in 103.0 Å² and 249 atoms; the film is strained by +4.9% and −2.7% in the plane and −1.6% along its normal", "values": {"electron_barrier_eV": 0.97, "hole_barrier_eV": 4.53, "work_of_separation_J_per_m2": 1.0, "shortest_distance_across_A": 1.88, "interface_dipole_eV": -0.59}, "standard_errors": {}, "definitions": {"electron_barrier_eV": "The substrate's conduction edge less the Fermi level.", "hole_barrier_eV": "The Fermi level less the substrate's valence edge.", "work_of_separation_J_per_m2": "The energy to part the interface into two relaxed slabs, with the film still strained.", "shortest_distance_across_A": "The shortest distance between an atom of the substrate and one of the film.", "interface_dipole_eV": "How far joining raises the film's levels against the substrate's, from where a common vacuum level puts them."}, "search": ["the learned potential PET-MAD, with D3's dispersion, relaxed 32 placings, and has a work of separation of 1.19 J/m² for this one", "ZrO₂ ends, before relaxing and in one cell of its face, in O, O at 0.5 Å, Zr at 1.1 Å, Zr at 1.4 Å (the cut goes through a plane of O₂, and leaves it partly filled, with O)", "Ti₅Se₄ ends, before relaxing and in one cell of its face, in Se, Ti at 0.8 Å, Ti at 1.4 Å, Se at 2.1 Å"], "other_endings": [], "bonding": "shortest distance across 1.88 Å (Ti–O, the film's atom first); contacts within 1.17 times their covalent radii and 0.7 Å of both atoms' shortest: Ti–O 6.8 per nm² at 1.88–2.21 Å, Se–Zr 5.8 per nm² at 2.59–3.25 Å", "structure": {"cell_A": [[10.128, 0.0, 0.0], [0.0, 10.171, 0.0], [0.0, 0.0, 48.0]], "symbols": "O O Zr Zr O O O O Zr Zr O O O O Zr Zr O O O O Zr Zr O O O O Zr Zr O O O O Zr Zr O O O O Zr Zr O O O O Zr Zr O O O O Zr Zr O O O O Zr Zr O O O O Zr Zr O O O O Zr Zr O O O O Zr Zr O O O O Zr Zr O O O O Zr Zr O O O O Zr Zr O O O O Zr Zr O O O O Zr Zr O O O O Zr Zr O O O O Zr Zr O O O O Zr Zr O O O O Zr Zr O O O O Zr Zr O O O O Zr Zr O O O O Zr Zr O O O O Zr Zr O O O O Zr Zr O O O O Zr Zr O O Se Ti Ti Se Ti Se Ti Ti Se Se Ti Ti Se Ti Se Ti Ti Se Se Ti Ti Se Ti Se Ti Ti Se Se Ti Ti Se Ti Se Ti Ti Se Se Ti Ti Se Ti Se Ti Ti Se Se Ti Ti Se Ti Se Ti Ti Se Se Ti Ti Se Ti Se Ti Ti Se Se Ti Ti Se Ti Se Ti Ti Se Se Ti Ti Se Ti Se Ti Ti Se", "substrate_atoms": 168, "positions_from_the_learned_potential_A": [[5.09, 3.84, 7.27], [2.51, 1.14, 7.46], [1.22, 2.55, 8.22], [3.83, 10.12, 8.38], [2.74, 3.48, 9.08], [0.1, 1.27, 9.33], [0.11, 3.8, 9.87], [2.77, 0.86, 10.2], [3.85, 2.54, 10.82], [1.19, 10.15, 11.11], [2.21, 3.31, 11.7], [4.89, 1.26, 12.12], [4.88, 3.8, 12.44], [2.17, 0.71, 12.91], [1.18, 2.55, 13.45], [3.88, 0.01, 13.77], [2.89, 3.25, 14.31], [0.19, 1.27, 14.84], [0.19, 3.81, 15.02], [2.89, 0.71, 15.55], [3.88, 2.55, 16.09], [1.18, 0.01, 16.41], [2.17, 3.25, 16.95], [4.87, 1.27, 17.47], [4.87, 3.81, 17.66], [2.17, 0.71, 18.18], [1.18, 2.55, 18.72], [3.88, 0.01, 19.05], [2.89, 3.25, 19.58], [0.16, 1.27, 20.09], [0.18, 3.78, 20.38], [2.83, 0.85, 20.66], [3.83, 2.52, 21.38], [1.2, 0.05, 21.58], [2.55, 3.84, 22.37], [4.93, 1.32, 22.76], [5.01, 3.84, 23.05], [2.33, 1.29, 22.97], [1.11, 2.22, 24.23], [3.53, 10.08, 23.91], [2.35, 3.62, 25.05], [9.95, 1.1, 25.27], [5.09, 8.92, 7.27], [2.51, 6.23, 7.46], [1.22, 7.64, 8.22], [3.83, 5.04, 8.38], [2.74, 8.57, 9.08], [0.1, 6.35, 9.33], [0.11, 8.89, 9.87], [2.77, 5.95, 10.2], [3.85, 7.63, 10.82], [1.19, 5.06, 11.11], [2.21, 8.4, 11.7], [4.89, 6.35, 12.12], [4.88, 8.89, 12.44], [2.17, 5.79, 12.91], [1.18, 7.64, 13.45], [3.88, 5.09, 13.77], [2.89, 8.34, 14.31], [0.19, 6.36, 14.84], [0.19, 8.9, 15.02], [2.89, 5.79, 15.55], [3.88, 7.64, 16.09], [1.18, 5.09, 16.41], [2.17, 8.34, 16.95], [4.87, 6.36, 17.47], [4.87, 8.9, 17.66], [2.17, 5.79, 18.18], [1.18, 7.64, 18.72], [3.88, 5.09, 19.05], [2.89, 8.34, 19.58], [0.15, 6.36, 20.1], [0.21, 8.87, 20.36], [2.8, 5.9, 20.66], [3.8, 7.55, 21.38], [1.14, 5.14, 21.6], [2.65, 8.94, 22.37], [4.92, 6.42, 22.82], [5.13, 9.0, 23.17], [2.28, 6.4, 22.93], [1.11, 7.34, 24.29], [3.44, 4.98, 23.91], [2.14, 8.95, 25.03], [9.88, 6.22, 25.29], [0.03, 3.84, 7.27], [7.57, 1.14, 7.46], [6.28, 2.55, 8.22], [8.89, 10.12, 8.38], [7.8, 3.48, 9.08], [5.16, 1.27, 9.33], [5.18, 3.8, 9.87], [7.83, 0.86, 10.2], [8.92, 2.54, 10.82], [6.25, 10.15, 11.11], [7.27, 3.31, 11.7], [9.95, 1.26, 12.12], [9.94, 3.8, 12.44], [7.24, 0.71, 12.91], [6.24, 2.55, 13.45], [8.95, 0.01, 13.77], [7.95, 3.25, 14.31], [5.26, 1.27, 14.84], [5.26, 3.81, 15.02], [7.95, 0.71, 15.55], [8.95, 2.55, 16.09], [6.24, 0.01, 16.41], [7.24, 3.25, 16.95], [9.93, 1.27, 17.47], [9.93, 3.81, 17.66], [7.24, 0.71, 18.18], [6.24, 2.55, 18.72], [8.95, 0.01, 19.05], [7.95, 3.25, 19.58], [5.25, 1.27, 20.14], [5.26, 3.81, 20.41], [7.9, 0.79, 20.83], [8.92, 2.52, 21.37], [6.21, 0.06, 21.69], [7.51, 3.57, 22.46], [9.97, 1.21, 22.65], [0.02, 3.73, 23.17], [7.35, 1.0, 23.43], [6.35, 2.64, 24.05], [8.9, 10.11, 24.1], [7.83, 3.51, 25.26], [2.7, 1.17, 25.45], [0.03, 8.92, 7.27], [7.57, 6.23, 7.46], [6.28, 7.64, 8.22], [8.89, 5.04, 8.38], [7.8, 8.57, 9.08], [5.16, 6.35, 9.33], [5.18, 8.89, 9.87], [7.83, 5.95, 10.2], [8.92, 7.63, 10.82], [6.25, 5.06, 11.11], [7.27, 8.4, 11.7], [9.95, 6.35, 12.12], [9.94, 8.89, 12.44], [7.24, 5.79, 12.91], [6.24, 7.64, 13.45], [8.95, 5.09, 13.77], [7.95, 8.34, 14.31], [5.26, 6.36, 14.84], [5.26, 8.9, 15.02], [7.95, 5.79, 15.55], [8.95, 7.64, 16.09], [6.24, 5.09, 16.41], [7.24, 8.34, 16.95], [9.93, 6.36, 17.47], [9.93, 8.9, 17.66], [7.24, 5.79, 18.18], [6.24, 7.64, 18.72], [8.95, 5.09, 19.05], [7.95, 8.34, 19.58], [5.24, 6.36, 20.16], [5.25, 8.88, 20.44], [7.88, 5.9, 20.86], [8.97, 7.62, 21.37], [6.2, 5.15, 21.71], [7.54, 8.63, 22.48], [9.9, 6.27, 22.69], [0.02, 8.81, 23.08], [7.27, 6.0, 23.58], [6.45, 7.75, 24.07], [8.86, 4.95, 24.2], [7.77, 8.87, 25.29], [2.6, 6.27, 25.33], [4.2, 1.16, 40.73], [5.87, 2.86, 39.8], [3.03, 9.64, 39.19], [7.41, 1.16, 38.68], [4.76, 1.16, 38.04], [2.04, 1.16, 37.56], [6.73, 2.86, 36.82], [3.48, 9.64, 36.2], [9.23, 2.86, 35.98], [5.34, 1.16, 35.42], [0.94, 1.17, 35.24], [7.86, 1.17, 34.61], [2.36, 2.87, 33.91], [9.82, 2.86, 33.35], [7.15, 2.86, 32.79], [1.65, 1.17, 32.09], [8.53, 1.17, 31.41], [4.23, 1.17, 31.27], [0.26, 2.86, 30.73], [6.08, 2.82, 30.44], [2.81, 9.65, 29.95], [7.47, 1.15, 28.92], [4.72, 1.16, 28.6], [2.0, 1.24, 28.26], [6.78, 3.06, 27.16], [2.98, 9.75, 26.73], [5.5, 1.1, 26.08], [4.2, 4.55, 40.73], [5.87, 6.25, 39.8], [3.03, 2.86, 39.19], [7.41, 4.55, 38.68], [4.76, 4.55, 38.04], [2.04, 4.55, 37.56], [6.73, 6.25, 36.82], [3.48, 2.86, 36.2], [9.23, 6.25, 35.98], [5.34, 4.55, 35.42], [0.94, 4.56, 35.24], [7.86, 4.56, 34.61], [2.36, 6.26, 33.91], [9.82, 6.25, 33.35], [7.15, 6.25, 32.79], [1.65, 4.56, 32.09], [8.55, 4.55, 31.44], [4.23, 4.55, 31.32], [0.27, 6.25, 30.73], [6.03, 6.24, 30.49], [2.82, 2.88, 29.98], [7.47, 4.56, 29.08], [4.75, 4.46, 28.67], [2.09, 4.47, 28.14], [6.31, 6.31, 27.58], [3.36, 2.68, 26.59], [5.17, 4.62, 26.05], [4.2, 7.94, 40.73], [5.87, 9.64, 39.8], [3.03, 6.25, 39.19], [7.41, 7.94, 38.68], [4.76, 7.94, 38.04], [2.04, 7.94, 37.56], [6.73, 9.64, 36.82], [3.48, 6.25, 36.2], [9.23, 9.64, 35.98], [5.34, 7.94, 35.42], [0.94, 7.95, 35.24], [7.86, 7.95, 34.61], [2.36, 9.65, 33.91], [9.82, 9.64, 33.35], [7.15, 9.64, 32.79], [1.65, 7.95, 32.09], [8.57, 7.95, 31.46], [4.21, 7.95, 31.33], [0.26, 9.65, 30.73], [6.06, 9.71, 30.45], [2.8, 6.23, 29.98], [7.45, 7.95, 29.15], [4.68, 8.04, 28.72], [1.95, 7.95, 28.21], [6.82, 9.31, 27.14], [3.38, 6.25, 27.03], [4.89, 8.1, 26.17]], "relaxed_positions_A": [[5.09, 3.84, 7.27], [2.51, 1.14, 7.46], [1.22, 2.55, 8.22], [3.83, 10.12, 8.38], [2.74, 3.48, 9.08], [0.1, 1.27, 9.33], [0.11, 3.8, 9.87], [2.77, 0.86, 10.2], [3.85, 2.54, 10.82], [1.19, 10.15, 11.11], [2.21, 3.31, 11.7], [4.89, 1.26, 12.12], [4.88, 3.8, 12.44], [2.17, 0.71, 12.91], [1.18, 2.55, 13.45], [3.88, 0.01, 13.77], [2.89, 3.25, 14.31], [0.19, 1.27, 14.84], [0.19, 3.81, 15.02], [2.89, 0.71, 15.55], [3.88, 2.55, 16.09], [1.18, 0.01, 16.41], [2.17, 3.25, 16.95], [4.87, 1.27, 17.47], [4.87, 3.81, 17.66], [2.17, 0.71, 18.18], [1.18, 2.55, 18.72], [3.88, 0.01, 19.05], [2.89, 3.25, 19.58], [0.18, 1.26, 20.06], [0.17, 3.78, 20.35], [2.85, 0.85, 20.63], [3.86, 2.51, 21.39], [1.25, 0.02, 21.59], [2.56, 3.82, 22.34], [4.97, 1.3, 22.69], [5.02, 3.82, 23.03], [2.37, 1.26, 22.96], [1.14, 2.2, 24.23], [3.61, 10.1, 23.98], [2.35, 3.64, 25.03], [9.94, 1.1, 25.23], [5.09, 8.92, 7.27], [2.51, 6.23, 7.46], [1.22, 7.64, 8.22], [3.83, 5.04, 8.38], [2.74, 8.57, 9.08], [0.1, 6.35, 9.33], [0.11, 8.89, 9.87], [2.77, 5.95, 10.2], [3.85, 7.63, 10.82], [1.19, 5.06, 11.11], [2.21, 8.4, 11.7], [4.89, 6.35, 12.12], [4.88, 8.89, 12.44], [2.17, 5.79, 12.91], [1.18, 7.64, 13.45], [3.88, 5.09, 13.77], [2.89, 8.34, 14.31], [0.19, 6.36, 14.84], [0.19, 8.9, 15.02], [2.89, 5.79, 15.55], [3.88, 7.64, 16.09], [1.18, 5.09, 16.41], [2.17, 8.34, 16.95], [4.87, 6.36, 17.47], [4.87, 8.9, 17.66], [2.17, 5.79, 18.18], [1.18, 7.64, 18.72], [3.88, 5.09, 19.05], [2.89, 8.34, 19.58], [0.17, 6.35, 20.07], [0.21, 8.87, 20.32], [2.82, 5.89, 20.64], [3.82, 7.54, 21.41], [1.14, 5.13, 21.6], [2.7, 8.93, 22.36], [4.9, 6.38, 22.79], [5.2, 8.99, 23.17], [2.27, 6.38, 22.9], [1.11, 7.33, 24.3], [3.44, 4.96, 23.9], [2.1, 8.95, 25.02], [9.84, 6.24, 25.25], [0.03, 3.84, 7.27], [7.57, 1.14, 7.46], [6.28, 2.55, 8.22], [8.89, 10.12, 8.38], [7.8, 3.48, 9.08], [5.16, 1.27, 9.33], [5.18, 3.8, 9.87], [7.83, 0.86, 10.2], [8.92, 2.54, 10.82], [6.25, 10.15, 11.11], [7.27, 3.31, 11.7], [9.95, 1.26, 12.12], [9.94, 3.8, 12.44], [7.24, 0.71, 12.91], [6.24, 2.55, 13.45], [8.95, 0.01, 13.77], [7.95, 3.25, 14.31], [5.26, 1.27, 14.84], [5.26, 3.81, 15.02], [7.95, 0.71, 15.55], [8.95, 2.55, 16.09], [6.24, 0.01, 16.41], [7.24, 3.25, 16.95], [9.93, 1.27, 17.47], [9.93, 3.81, 17.66], [7.24, 0.71, 18.18], [6.24, 2.55, 18.72], [8.95, 0.01, 19.05], [7.95, 3.25, 19.58], [5.28, 1.26, 20.09], [5.27, 3.81, 20.38], [7.94, 0.77, 20.8], [8.94, 2.51, 21.4], [6.24, 0.02, 21.7], [7.53, 3.57, 22.45], [10.01, 1.19, 22.61], [0.03, 3.72, 23.13], [7.39, 1.02, 23.39], [6.33, 2.6, 24.1], [8.93, 10.1, 24.05], [7.86, 3.48, 25.28], [2.62, 1.2, 25.46], [0.03, 8.92, 7.27], [7.57, 6.23, 7.46], [6.28, 7.64, 8.22], [8.89, 5.04, 8.38], [7.8, 8.57, 9.08], [5.16, 6.35, 9.33], [5.18, 8.89, 9.87], [7.83, 5.95, 10.2], [8.92, 7.63, 10.82], [6.25, 5.06, 11.11], [7.27, 8.4, 11.7], [9.95, 6.35, 12.12], [9.94, 8.89, 12.44], [7.24, 5.79, 12.91], [6.24, 7.64, 13.45], [8.95, 5.09, 13.77], [7.95, 8.34, 14.31], [5.26, 6.36, 14.84], [5.26, 8.9, 15.02], [7.95, 5.79, 15.55], [8.95, 7.64, 16.09], [6.24, 5.09, 16.41], [7.24, 8.34, 16.95], [9.93, 6.36, 17.47], [9.93, 8.9, 17.66], [7.24, 5.79, 18.18], [6.24, 7.64, 18.72], [8.95, 5.09, 19.05], [7.95, 8.34, 19.58], [5.26, 6.35, 20.12], [5.26, 8.87, 20.4], [7.91, 5.88, 20.82], [8.99, 7.62, 21.39], [6.23, 5.14, 21.73], [7.59, 8.63, 22.49], [9.89, 6.24, 22.66], [0.07, 8.79, 23.02], [7.27, 5.99, 23.54], [6.5, 7.74, 24.17], [8.84, 4.91, 24.2], [7.78, 8.97, 25.29], [2.59, 6.25, 25.29], [4.21, 1.14, 40.76], [5.88, 2.83, 39.83], [3.04, 9.61, 39.22], [7.42, 1.14, 38.72], [4.77, 1.14, 38.07], [2.05, 1.14, 37.59], [6.74, 2.83, 36.86], [3.49, 9.61, 36.23], [9.24, 2.84, 36.02], [5.35, 1.14, 35.46], [0.95, 1.14, 35.27], [7.87, 1.14, 34.65], [2.37, 2.84, 33.94], [9.83, 2.83, 33.38], [7.16, 2.83, 32.83], [1.66, 1.14, 32.12], [8.54, 1.14, 31.44], [4.21, 1.14, 31.29], [0.27, 2.84, 30.78], [6.07, 2.78, 30.45], [2.8, 9.61, 29.97], [7.46, 1.11, 28.93], [4.71, 1.14, 28.58], [1.97, 1.22, 28.29], [6.79, 2.96, 27.14], [2.96, 9.77, 26.67], [5.42, 1.02, 26.08], [4.21, 4.53, 40.76], [5.88, 6.22, 39.83], [3.04, 2.83, 39.22], [7.42, 4.53, 38.72], [4.77, 4.53, 38.07], [2.05, 4.53, 37.59], [6.74, 6.22, 36.86], [3.49, 2.83, 36.23], [9.24, 6.23, 36.02], [5.35, 4.53, 35.46], [0.95, 4.53, 35.27], [7.87, 4.53, 34.65], [2.37, 6.23, 33.94], [9.83, 6.22, 33.38], [7.16, 6.22, 32.83], [1.66, 4.53, 32.12], [8.56, 4.52, 31.47], [4.23, 4.52, 31.3], [0.28, 6.22, 30.76], [6.04, 6.18, 30.51], [2.81, 2.85, 29.99], [7.43, 4.53, 29.09], [4.72, 4.37, 28.64], [2.05, 4.44, 28.16], [6.32, 6.31, 27.56], [3.31, 2.68, 26.58], [5.17, 4.58, 26.06], [4.21, 7.92, 40.76], [5.88, 9.61, 39.83], [3.04, 6.22, 39.22], [7.42, 7.92, 38.72], [4.77, 7.92, 38.07], [2.05, 7.92, 37.59], [6.74, 9.61, 36.86], [3.49, 6.22, 36.23], [9.24, 9.62, 36.02], [5.35, 7.92, 35.46], [0.95, 7.92, 35.27], [7.87, 7.92, 34.65], [2.37, 9.62, 33.94], [9.83, 9.61, 33.38], [7.16, 9.61, 32.83], [1.66, 7.92, 32.12], [8.58, 7.92, 31.49], [4.22, 7.93, 31.32], [0.27, 9.62, 30.77], [6.05, 9.69, 30.47], [2.78, 6.23, 29.99], [7.43, 7.91, 29.2], [4.67, 8.07, 28.7], [1.95, 7.93, 28.2], [6.83, 9.2, 27.12], [3.33, 6.2, 27.02], [4.86, 8.03, 26.16]], "largest_force_eV_per_A": 0.052}, "notes_on_the_results": {"warnings": ["ZrO₂'s bare levels, and so the dipole, are those of its partly filled plane, and may be far from a real surface's. So may the line-up, where the crystals hardly bond.", "The joined cell has rearranged, moving an atom of O in ZrO₂ by 2.7 Å, and another search could end elsewhere."]}, "run_times": ["structure search with the learned potential PET-MAD and D3 (249 atoms): 579 s on 16 vCPUs (AMD EPYC).", "r²SCAN+rVV10 potentials and edges of a bulk crystal in our DFT code (12 atoms): 8 s on 16 vCPUs (Intel Xeon).", "HSE06 band edges of a bulk crystal in our DFT code (12 atoms): 8 s on 16 vCPUs (AMD EPYC).", "r²SCAN+rVV10 relaxation of a slab in our DFT code, 3 runs (81 to 249 atoms): 213 to 2,242 s each on 16 vCPUs (Intel Xeon).", "r²SCAN+rVV10 single point of a slab in our DFT code (249 atoms): 531 s on 60 vCPUs (Intel Xeon).", "r²SCAN+rVV10 single point of a slab in our DFT code, 2 runs (81 to 168 atoms): 153 to 333 s each on 16 vCPUs (Intel Xeon)."]}